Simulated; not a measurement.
{"series": "Cu clusters on TiN(111), with a full layer of NH in the places of the next N", "what_changes": "the number of atoms", "about": "These values are gathered from the members' own records, and the series may have further members that aren't given here. A pair of members is compared in the methods that have both. The methods disagree on it if two put it in opposite orders, each by more than any stated margin, and it's otherwise too close to tell if one is within that margin. Signs are counted likewise. A percentage is null where the mean size is within the margin. Agreement between methods doesn't show that they're right.", "quantities": [{"quantity": "heaped less flat, for the whole cluster (positive if flat is lower), in eV", "methods_and_checks": ["Slab DFT in our DFT code, on the lowest flat and heaped clusters that a search with learned potentials and DFT found. Each semilocal method relaxed those, and any hybrid's or VASP's values are single points. A positive binding is a gain. One that breaks or much stretches a bond of the slab counts as reacted, and is used only where no other was found, or where most clusters react. A cluster is heaped if an atom sits on top of others, or stands over 1.2 Å above one and clearly further from the slab, so an upright one counts. Any other is called flat, and can be tilted, puckered or even three-dimensional. Either may be a saddle. This method missed our own marks against measurements. In r²SCAN+rVV10, dimers' binding on metals had a median error of 47% (0.09 eV; always guessing the measured median gives 34%), too strong in 6 of 14, with the right sign in 10 of 11 changes over 0.1 eV. Lone atoms' binding, nearly all on metals, had a median error of 26% (0.53 eV; always guessing the measured median gives 15%), too strong in 21 of 26, with the right sign in 48 of 62 changes over 0.1 eV. Whether the flat cluster of six is the lower gave the observed wetting in 50 of 59 pairs, and wrongly said 'wets' in 9 and 'does not wet' in 0, while guessing that metals alone are wetted gets 50. No nitride, silica or passivated face was among these. The search can miss a form's lowest cluster, and the slab, its mesh or a sheet's cell can be too small. A search of twice the effort from another seed, on 25 random pairs whose surface mostly stays intact, ended over 0.1 eV lower for 8 of 129 structures and as much higher for 1 (by at most 1.2 eV, or 11% of that one's binding against free atoms). It found 6 forms that the first hadn't, and missed 3. With a denser mesh (and a metal one layer thicker) or a wider sheet, the binding per atom of 12 clusters of four against free atoms moved by at most 0.09 eV (2%). Heaped less flat moved by at most 0.11 eV (10% of its mean size), but for one case whose new search missed the lowest heap, by 2.0 eV."], "members": [{"member": "2 atoms", "note": "Its own record lists doubts.", "r²SCAN+rVV10": 0.04, "RPBE": -0.59, "PBEsol": 0.44}, {"member": "3 atoms", "note": "Its own record lists doubts.", "r²SCAN+rVV10": -0.91, "PBEsol": -0.41}, {"member": "4 atoms", "note": "A reacted structure lies 1.0 eV lower in r²SCAN+rVV10. Its own record lists doubts.", "r²SCAN+rVV10": -1.43, "RPBE": -1.96, "PBEsol": -0.84}], "agreement": {"margin": 0.05, "all methods": {"on_each_member's_sign": {"agree": 2, "disagree": 1}, "on_each_pair's_order": {"agree": 3, "disagree": 0}}, "PBEsol against r²SCAN+rVV10": {"on_each_member's_sign": {"agree": 2, "disagree": 0, "too_close_to_tell": 1}, "on_each_pair's_order": {"agree": 3, "disagree": 0}, "mean_difference": 0.497, "mean_absolute_difference_as_percent_of_the_mean_size": 62.6, "mean_absolute_difference_in_changes_between_members_as_percent_of_their_mean_size": 12.9}, "RPBE against r²SCAN+rVV10": {"on_each_member's_sign": {"agree": 1, "disagree": 0, "too_close_to_tell": 1}, "on_each_pair's_order": {"agree": 1, "disagree": 0}, "mean_difference": -0.58, "mean_absolute_difference_as_percent_of_the_mean_size": 78.9, "mean_absolute_difference_in_changes_between_members_as_percent_of_their_mean_size": 6.8}}}, {"quantity": "binding of the last atom, against a lone adatom, in eV", "methods_and_checks": ["Slab DFT in our DFT code, on the lowest flat and heaped clusters that a search with learned potentials and DFT found. Each semilocal method relaxed those, and any hybrid's or VASP's values are single points. A positive binding is a gain. One that breaks or much stretches a bond of the slab counts as reacted, and is used only where no other was found, or where most clusters react. A cluster is heaped if an atom sits on top of others, or stands over 1.2 Å above one and clearly further from the slab, so an upright one counts. Any other is called flat, and can be tilted, puckered or even three-dimensional. Either may be a saddle. This method missed our own marks against measurements. In r²SCAN+rVV10, dimers' binding on metals had a median error of 47% (0.09 eV; always guessing the measured median gives 34%), too strong in 6 of 14, with the right sign in 10 of 11 changes over 0.1 eV. Lone atoms' binding, nearly all on metals, had a median error of 26% (0.53 eV; always guessing the measured median gives 15%), too strong in 21 of 26, with the right sign in 48 of 62 changes over 0.1 eV. Whether the flat cluster of six is the lower gave the observed wetting in 50 of 59 pairs, and wrongly said 'wets' in 9 and 'does not wet' in 0, while guessing that metals alone are wetted gets 50. No nitride, silica or passivated face was among these. The search can miss a form's lowest cluster, and the slab, its mesh or a sheet's cell can be too small. A search of twice the effort from another seed, on 25 random pairs whose surface mostly stays intact, ended over 0.1 eV lower for 8 of 129 structures and as much higher for 1 (by at most 1.2 eV, or 11% of that one's binding against free atoms). It found 6 forms that the first hadn't, and missed 3. With a denser mesh (and a metal one layer thicker) or a wider sheet, the binding per atom of 12 clusters of four against free atoms moved by at most 0.09 eV (2%). Heaped less flat moved by at most 0.11 eV (10% of its mean size), but for one case whose new search missed the lowest heap, by 2.0 eV."], "members": [{"member": "2 atoms", "note": "Its own record lists doubts.", "r²SCAN+rVV10": 0.1, "RPBE": 0.7, "PBEsol": 0.07}, {"member": "3 atoms", "note": "Its own record lists doubts.", "r²SCAN+rVV10": 0.93, "PBEsol": 0.33}, {"member": "4 atoms", "note": "A reacted structure lies 1.0 eV lower in r²SCAN+rVV10. Its own record lists doubts.", "r²SCAN+rVV10": 0.29, "PBEsol": 0.16}, {"member": "5 atoms", "note": "A reacted structure lies 1.4 eV lower in r²SCAN+rVV10. Its own record lists doubts.", "r²SCAN+rVV10": 0.81, "RPBE": 1.67, "PBEsol": 0.35}, {"member": "6 atoms", "note": "A reacted structure lies 0.8 eV lower in r²SCAN+rVV10. Its own record lists doubts.", "r²SCAN+rVV10": 0.71, "RPBE": 0.59, "PBEsol": 0.46}], "agreement": {"margin": 0.05, "all methods": {"on_each_member's_sign": {"agree": 5, "disagree": 0}, "on_each_pair's_order": {"agree": 6, "disagree": 3, "too_close_to_tell": 1}}, "PBEsol against r²SCAN+rVV10": {"on_each_member's_sign": {"agree": 5, "disagree": 0}, "on_each_pair's_order": {"agree": 7, "disagree": 2, "too_close_to_tell": 1}, "mean_difference": -0.294, "mean_absolute_difference_as_percent_of_the_mean_size": 51.8, "mean_absolute_difference_in_changes_between_members_as_percent_of_their_mean_size": 67.4}, "RPBE against r²SCAN+rVV10": {"on_each_member's_sign": {"agree": 3, "disagree": 0}, "on_each_pair's_order": {"agree": 2, "disagree": 1}, "mean_difference": 0.447, "mean_absolute_difference_as_percent_of_the_mean_size": 97.5, "mean_absolute_difference_in_changes_between_members_as_percent_of_their_mean_size": 138.0}}}, {"quantity": "energy per atom over the bulk metal, in eV", "methods_and_checks": ["Slab DFT in our DFT code, on the lowest flat and heaped clusters that a search with learned potentials and DFT found. Each semilocal method relaxed those, and any hybrid's or VASP's values are single points. A positive binding is a gain. One that breaks or much stretches a bond of the slab counts as reacted, and is used only where no other was found, or where most clusters react. A cluster is heaped if an atom sits on top of others, or stands over 1.2 Å above one and clearly further from the slab, so an upright one counts. Any other is called flat, and can be tilted, puckered or even three-dimensional. Either may be a saddle. This method missed our own marks against measurements. In r²SCAN+rVV10, dimers' binding on metals had a median error of 47% (0.09 eV; always guessing the measured median gives 34%), too strong in 6 of 14, with the right sign in 10 of 11 changes over 0.1 eV. Lone atoms' binding, nearly all on metals, had a median error of 26% (0.53 eV; always guessing the measured median gives 15%), too strong in 21 of 26, with the right sign in 48 of 62 changes over 0.1 eV. Whether the flat cluster of six is the lower gave the observed wetting in 50 of 59 pairs, and wrongly said 'wets' in 9 and 'does not wet' in 0, while guessing that metals alone are wetted gets 50. No nitride, silica or passivated face was among these. The search can miss a form's lowest cluster, and the slab, its mesh or a sheet's cell can be too small. A search of twice the effort from another seed, on 25 random pairs whose surface mostly stays intact, ended over 0.1 eV lower for 8 of 129 structures and as much higher for 1 (by at most 1.2 eV, or 11% of that one's binding against free atoms). It found 6 forms that the first hadn't, and missed 3. With a denser mesh (and a metal one layer thicker) or a wider sheet, the binding per atom of 12 clusters of four against free atoms moved by at most 0.09 eV (2%). Heaped less flat moved by at most 0.11 eV (10% of its mean size), but for one case whose new search missed the lowest heap, by 2.0 eV."], "members": [{"member": "2 atoms", "note": "Its own record lists doubts.", "r²SCAN+rVV10": 2.01, "RPBE": 1.66, "PBEsol": 1.68}, {"member": "3 atoms", "note": "Its own record lists doubts.", "r²SCAN+rVV10": 1.71, "PBEsol": 1.58}, {"member": "4 atoms", "note": "A reacted structure lies 1.0 eV lower in r²SCAN+rVV10. Its own record lists doubts.", "r²SCAN+rVV10": 1.73, "RPBE": 1.56, "PBEsol": 1.57}, {"member": "5 atoms", "note": "A reacted structure lies 1.4 eV lower in r²SCAN+rVV10. Its own record lists doubts.", "r²SCAN+rVV10": 1.63, "RPBE": 1.32, "PBEsol": 1.53}, {"member": "6 atoms", "note": "A reacted structure lies 0.8 eV lower in r²SCAN+rVV10. Its own record lists doubts.", "r²SCAN+rVV10": 1.58, "RPBE": 1.34, "PBEsol": 1.49}], "agreement": {"margin": 0.04, "all methods": {"on_each_member's_sign": {"agree": 5, "disagree": 0}, "on_each_pair's_order": {"agree": 7, "disagree": 0, "too_close_to_tell": 3}}, "PBEsol against r²SCAN+rVV10": {"on_each_member's_sign": {"agree": 5, "disagree": 0}, "on_each_pair's_order": {"agree": 7, "disagree": 0, "too_close_to_tell": 3}, "mean_difference": -0.162, "mean_absolute_difference_as_percent_of_the_mean_size": 9.4, "mean_absolute_difference_in_changes_between_members_as_percent_of_their_mean_size": 56.2}, "RPBE against r²SCAN+rVV10": {"on_each_member's_sign": {"agree": 4, "disagree": 0}, "on_each_pair's_order": {"agree": 5, "disagree": 0, "too_close_to_tell": 1}, "mean_difference": -0.267, "mean_absolute_difference_as_percent_of_the_mean_size": 15.4, "mean_absolute_difference_in_changes_between_members_as_percent_of_their_mean_size": 43.9}}}]}